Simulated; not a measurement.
{"property": "segregation of a dopant, solute or vacancy to a planar fault", "host": "Ti", "host_structure": "hcp", "fault": "top of the slip by 1/3[-1 2 -1 0] on (1 0 -1 0)", "guest": "Ta on a site of Ti", "series": ["Guests on sites of Ti at the top of the slip by 1/3[-1 2 -1 0] on (1 0 -1 0) in hcp Ti"], "definition": "A negative one means that the fault binds the guest. The crystal has slipped by 0.35 of the vector, where its energy is highest, so a negative one lowers the barrier to slip.", "method": "r²SCAN, with plane waves and PAW, in a fixed periodic cell of 144 sites, in which the faults lie 23 Å apart and the guest 11.0 Å from its images. The learned potential PET-MAD, which knows no charge, relaxed 15 starts, with the guest or its neighbours pushed off each site. r²SCAN relaxed every atom, from each ideal site, keeping each start's symmetry, with each atomic plane's centre held sideways. The plane waves faded out smoothly about a cutoff of 360 eV, with Gaussian smearing of 0.2 eV, and energies are taken to zero width. It was relaxed on 3×3×1 k-points, and its energy is on 6×6×2. The DFT code's search for lower electronic states ran on each final structure, on the coarser mesh, and included magnetic ones. PBEsol and RPBE repeated the main sites as single points on r²SCAN's structures, at 330 and 330 eV. The structures were scaled by 0.989 for PBEsol and 1.011 for RPBE, which brings the pure host to that functional's own volume. There is no spin–orbit coupling, and no vibration or temperature. Neighbours are listed out to 3.51 Å, or to 1.22 times the nearest one's distance if that is more.", "known_errors": "These segregation energies haven't been checked against measurements. Wider or longer cells, or denser k-meshes, moved the energies of ten substitutional solutes in nonmagnetic elemental metals by 0.005 eV (5%) on average, and at most by 0.02. Larger cells weren't tried in compounds. A search with three times the starts and no symmetry changed one of 13 cases drawn at random, none of them an interstitial, by over 0.01 eV. That was Ni in TiN, by 0.06, which can leave its site in several directions. A metal's expansion is an estimate, corrected by the finer mesh's stress and a guessed stiffness, and can differ by 0.05 Å from its relaxed structure's.", "doubts": ["Some of these results are doubtful; see the notes after them."], "segregation_energy_on_the_site_nearest_the_fault's_middle_eV": {"PBEsol": -0.183, "RPBE": -0.169}, "clean_fault_r2SCAN": {"energy_mJ_per_m2": 294, "expansion_along_the_normal_ang": 0.18, "volume_for_each_site_ang3": 17.45}, "perfect_crystal_r2SCAN": {"space_group": "P6_3/mmc (194)", "unstrained_cell_to_which_the_indices_refer": {"a_ang": 2.936, "b_ang": 2.936, "c_ang": 4.639, "alpha": 90.0, "beta": 90.0, "gamma": 120.0}, "bulk_modulus_at_fixed_shape_and_sites_GPa": 117}, "structures_r2SCAN": {"about": "The atoms are those nearest the guest, in Å from it, with z along the fault's normal.", "cell_ang": [[5.872, -9.278, 0.0], [5.872, 9.278, 0.0], [0.44, 0.0, 23.067]], "at_a_height_of_-0.81_ang": ["Ta 0.000 0.000 0.000", "Ti 0.495 0.000 2.699", "Ti -1.435 2.309 -1.009", "Ti -1.435 -2.309 -1.009", "Ti -2.919 0.000 0.060", "Ti 1.512 2.321 -0.930", "Ti 1.512 -2.321 -0.930", "Ti 1.511 0.000 -2.526", "Ti -1.447 0.000 -2.588", "Ti -0.987 2.278 1.626", "Ti -0.987 -2.278 1.626", "Ti 2.991 0.000 0.113", "Ti 1.972 2.306 1.748", "Ti 1.972 -2.306 1.748", "Ti -2.450 0.000 2.721", "Ti 0.043 2.322 -3.486", "Ti 0.043 -2.322 -3.486", "Ti 3.449 0.000 2.768", "Ti 0.032 4.645 0.016", "Ti 0.032 -4.645 0.016", "Ti -3.927 -2.322 1.702", "Ti -3.927 2.322 1.702", "Ti 0.470 2.322 4.295", "Ti 0.470 -2.322 4.295", "Ti -4.361 -2.325 -0.976", "Ti -4.361 2.325 -0.976", "Ti -4.364 0.000 -2.549", "Ti -2.906 -2.322 -3.495", "Ti -2.906 2.322 -3.495", "Ti 0.045 0.000 -5.120"], "at_the_reference": ["Ta 0.000 0.000 0.000", "Ti 0.000 -2.339 -1.672", "Ti 0.000 2.339 -1.672", "Ti -1.464 -2.337 0.869", "Ti -1.464 2.337 0.869", "Ti 1.464 -2.337 0.869", "Ti 1.464 2.337 0.869", "Ti 2.934 0.000 0.015", "Ti -2.934 0.000 0.015", "Ti -1.460 0.000 -2.549", "Ti 1.459 0.000 -2.549", "Ti -1.471 0.000 2.545", "Ti 1.471 0.000 2.545", "Ti 2.937 -2.317 -1.675", "Ti 2.937 2.317 -1.675", "Ti -2.938 -2.317 -1.675", "Ti -2.938 2.317 -1.675", "Ti 0.000 -2.320 3.427", "Ti 0.000 2.320 3.427", "Ti 0.000 4.656 0.009", "Ti 0.000 -4.656 0.009", "Ti -1.467 -2.321 -4.218", "Ti -1.467 2.321 -4.218", "Ti 1.467 -2.321 -4.218", "Ti 1.467 2.321 -4.218", "Ti 4.401 -2.315 0.872", "Ti 4.401 2.315 0.872", "Ti 2.935 -2.319 3.423", "Ti 2.935 2.319 3.423", "Ti -2.935 -2.319 3.423"]}, "notes_on_the_results": {"doubts": ["r²SCAN gave the host's atoms moments of up to 0.62 μB, though it isn't a magnet, and magnetised the fault even without a guest. It tends to overstate metals' magnetism."]}, "run_times": ["r²SCAN relaxation of the perfect crystal, in the DFT code (2 atoms): 17 s on 8 vCPUs (AMD EPYC).", "r²SCAN single points of the perfect crystal, in the DFT code (18 atoms): 259 s on 8 vCPUs (AMD EPYC).", "r²SCAN relaxations and single points along a slip, in the DFT code, 2 runs (18 atoms): 1,032 to 3,156 s each on 16 vCPUs (AMD EPYC).", "a search of a guest's sites and forms on the learned potential PET-MAD (144 atoms): 34 s on 16 vCPUs (AMD EPYC).", "r²SCAN runs of the wide cell without a guest, in the DFT code, 2 runs (144 atoms): 155 to 595 s each on 16 vCPUs (AMD EPYC, Intel Xeon).", "r²SCAN relaxation and single point of a guest at one site, in the DFT code, 5 runs (144 atoms): 5,380 to 10,333 s each on 32 vCPUs (AMD EPYC, AMD EPYC 9755).", "PBEsol search for the perfect crystal's volume, in the DFT code (2 atoms): 5 s on 8 vCPUs (AMD EPYC).", "PBEsol single points on r²SCAN's structures, in the DFT code, 3 runs (144 atoms): 1,180 to 1,535 s each on 16 vCPUs (AMD EPYC 9755).", "RPBE search for the perfect crystal's volume, in the DFT code (2 atoms): 7 s on 8 vCPUs (AMD EPYC).", "RPBE single points on r²SCAN's structures, in the DFT code, 3 runs (144 atoms): 1,813 to 2,108 s each on 16 vCPUs (AMD EPYC, AMD EPYC 9755)."]}